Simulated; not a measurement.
{"reaction": "Hf(OH)Cl3 + H2O → Hf(OH)2Cl2 + HCl", "what": "Protolysis in the gas: the OH of H2O takes the place of Cl on Hf, and that leaves with its H.", "about": "One reaction of two uncharged molecules in the gas. The first is a precursor for atomic layer or chemical vapour deposition, a fragment of one or the product of its earlier exchanges, and the other a co-reactant, etchant, by-product or radical that it may meet. Such reactions run where doses overlap, and are only analogues of those on a surface. The reaction was listed by rule, so the same pair may react faster in another way, and its molecules may never have been made. Each is taken as a monomer, though some, such as BH3 and many of Al's, dimerise. Formulas show which atoms are joined, and no multiple bonds.", "method": {"program": "PySCF 2.15.1, in Gaussian basis sets with density fitting. Elements beyond Kr have scalar-relativistic core potentials, and lighter ones no relativity.", "search": "The learned potential OrbMol-v2 searched each molecule's shapes, conformers and spins. It sought the path from random guesses with the bonds half made, and by drawing the free molecules together, and followed each saddle down on both sides. Isomers of one complex are taken to interconvert freely.", "structures": "The lowest few forms of each molecule and the lowest path's saddles were relaxed in ωB97X-D3(BJ), in def2-TZVP with def2-SVP on C and H. So were that path's intermediates, and the reactants' complex and the deepest one where the potential binds them by over 34 kJ/mol, in one whole spin. That functional also gave the harmonic vibrations (by finite differences), the dipoles, the Mayer bond orders and the Hirshfeld charges, whose free atoms are spherical, spin-restricted Hartree–Fock ones.", "energies": "Single points on those structures in def2-TZVPD, with no counterpoise correction. ωB97M-V is the main method, and each molecule has the spin that is lowest in it. Open shells are unrestricted, and so is a singlet saddle, pair's complex or molecule with a partly filled d shell, where ωB97X-D3(BJ) finds that lower. Those states were tested for stability only in that functional, from which the others start. The d⁰ molecules of Cr, Ru and Os were tested too, unless a doubt says otherwise, but are taken as open shells only where all four functionals prefer that by 8 kJ/mol or more, since exact exchange favours it. Other singlet molecules are restricted and untested. r²SCAN has no exact exchange, and usually puts barriers too low. Spin–orbit coupling is left out, but for the levels of free O, OH and halogen atoms, which are from separate first-order PBE0 runs in our DFT code.", "CCSD(T)": "On restricted Hartree–Fock orbitals with a frozen core, in def2-TZVPP, plus MP2's change on going to def2-QZVPP. It isn't extrapolated to a complete basis. Transition metals' outer s and p shells, and the d shells of Ga to Br and In to I, are correlated in these valence bases with no counterpoise correction, which overbinds their saddles and complexes (by up to 26 kJ/mol, or 39%, in a few tests in MP2).", "thermal_terms": "Ideal gases at 1 bar, of rigid rotors with unscaled harmonic vibrations, each in one conformer. The entropy of modes under about 100 cm⁻¹ is damped by Grimme's formula. All the methods share these terms.", "rates": "Transition-state theory from the free reactants over each saddle, with Eckart's tunnelling. That is in series with their meeting, as hard spheres 5 Å across, and with the products' parting, by detailed balance with such a meeting (or for a single product, with its falling apart at kT/h). They're forward rates, in the limit of high pressure, with any complex in a steady state. An error of 10 kJ/mol changes one eightfold at 300 °C. The shared entropies' error can be tenfold too, and isn't in the spread."}, "known_errors": ["Against measurements on small molecules, ωB97M-V missed three of our five marks. Its reaction enthalpies are off by 7 kJ/mol on average (8%) in 27 cases with no transition metal, which passed, and by 20 (24%) in 14 with one, which missed. Its 16 rates of abstraction are off threefold on average, which passed. Its 12 other rates are off twentyfold, and their changes between like cases by 106%, which missed. The worst are its only two of transition metals: Ti(NMe2)4 with NH3 is ten million times too slow, for no known reason, and Fe(CO)4 with H2, which changes spin, 20,000 times too fast. Its 20 activation energies are off by 7 kJ/mol (42%), which missed. In that order CCSD(T), which lacks that Ti case, is off by 6%, 16%, elevenfold, eightfold and 21%. Four more cases have no calculated rate. Nearly all the rates are of silanes and germanes, and none is of Mo, W, Ru, Rh or Ir, nor of an exchange between centres, a silylation, an addition to an oxo or a transfer of O.", "In 47 random cases with a rate, most of them small, a separate search from other random starts gave one over ten times higher in 1 (2%), by 300,000 times, and over ten times lower in 2.", "DFT refines only the potential's lowest saddle for a stage, unless that fails. "], "molecules": {"Hf(OH)Cl3": {"spin": "singlet", "reacting_bonds": ["Hf–Cl 2.33 Å, order 1.11"], "charges_e": ["Hf +0.72"], "dipole_D": 2.94, "symmetry_number": 3}, "H2O": {"spin": "singlet", "reacting_bonds": ["H–O 0.96 Å, order 1.00"], "dipole_D": 2.05, "symmetry_number": 2}, "Hf(OH)2Cl2": {"spin": "singlet", "reacting_bonds": ["Hf–O 1.90 Å, order 1.09"], "charges_e": ["Hf +0.78"], "dipole_D": 3.84, "symmetry_number": 2}, "HCl": {"spin": "singlet", "reacting_bonds": ["H–Cl 1.28 Å, order 0.99"], "dipole_D": 1.26, "symmetry_number": 1}}, "reaction_enthalpy_at_298_K_kJ_mol": {"ωB97M-V": 17.5, "PW6B95-D3(BJ)": 21.8, "PBE0-D3(BJ)": 24.8, "r²SCAN-D4": 21.6, "CCSD(T)": 18.3, "range": "7.3 kJ/mol, 35% of their mean size", "signs": "agree"}, "of_which_zero_point_kJ_mol": -8.7, "reaction_entropy_at_298_K_J_mol_K": 6.4, "ωB97M-V_reaction_free_energy_at_1_bar_kJ_mol": {"100 °C": 14.9, "200 °C": 13.7, "300 °C": 12.3, "400 °C": 10.7}, "paths": [{"whole_spin": "singlet", "tries": 240, "path": "The lowest found. A lower one may exist.", "stages": [{"saddle_between": "the reactants' complex and the products' complex, by descents in DFT", "imaginary_mode_cm-1": "392i", "enthalpy_over_the_free_reactants_at_298_K_kJ_mol": {"ωB97M-V": 14.3, "PW6B95-D3(BJ)": 19.7, "PBE0-D3(BJ)": 14.6, "r²SCAN-D4": 7.0, "CCSD(T)": 16.1, "range": "12.7 kJ/mol, 89% of their mean size", "signs": "agree"}, "of_which_zero_point_kJ_mol": -5.7, "entropy_at_298_K_J_mol_K": -136.3, "parting": ["Hf–Cl 2.78 Å, order 0.38", "H–O 1.42 Å, order 0.20"], "forming": ["Hf–O 2.04 Å, order 0.80", "H–Cl 1.40 Å, order 0.71"], "charge_on_the_first_reactants_atoms_e": 0.01, "structure_Å": "Hf 0.00 0.00 0.00; Cl -0.40 0.55 2.25; Cl 1.85 -1.44 0.16; Cl 0.60 0.35 -2.69; O -1.60 -0.87 -0.52; H -2.40 -1.27 -0.86; O 0.28 1.94 -0.58; H 0.25 2.78 -0.13; H 0.53 1.51 -1.91"}], "lowest_complexes_found": [{"what": "the reactants' complex", "enthalpy_over_the_free_reactants_at_298_K_kJ_mol": {"ωB97M-V": -66.6, "PW6B95-D3(BJ)": -61.5, "PBE0-D3(BJ)": -61.4, "r²SCAN-D4": -65.4, "range": "5.2 kJ/mol, 8% of their mean size", "signs": "agree"}, "entropy_at_298_K_J_mol_K": -134.3, "parting": ["Hf–Cl 2.38 Å, order 0.98", "H–O 0.97 Å, order 0.95"], "forming": ["Hf–O 2.36 Å, order 0.32", "H–Cl 2.66 Å, order 0.02"], "charge_on_the_first_reactants_atoms_e": -0.2}]}], "rates": {"°C": [100, 200, 300, 400], "log10_rate_constant_cm3_per_molecule_and_s": {"ωB97M-V": [-15.5, -14.9, -14.5, -14.2], "PW6B95-D3(BJ)": [-16.3, -15.5, -15.0, -14.6], "PBE0-D3(BJ)": [-15.6, -15.0, -14.6, -14.2], "r²SCAN-D4": [-14.5, -14.1, -13.9, -13.6], "CCSD(T)": [-15.8, -15.1, -14.7, -14.3], "range": [1.8, 1.4, 1.1, 1.0]}, "ωB97M-V_log10_chance_per_collision": [-6.3, -5.7, -5.3, -5.0], "ωB97M-V_limited_at_300_°C_by": "a saddle", "ωB97M-V_tunnelling_factor_at_the_highest_saddle": [1.1, 1.0, 1.0, 1.0]}, "run_times": ["search over shapes, conformers and spins, with the learned potential OrbMol-v2, 4 runs (2 to 7 atoms): 10 to 38 s each on 4 vCPUs (AMD EPYC, Intel Xeon).", "ωB97X-D3(BJ) relaxations and vibrations, and single points in four functionals, in PySCF, 2 runs (6 to 7 atoms): 138 to 146 s each on 8 vCPUs (AMD EPYC, Intel Xeon).", "ωB97X-D3(BJ) relaxations and vibrations, and single points in four functionals, in PySCF, 2 runs (2 to 3 atoms): 8 to 18 s each on 4 vCPUs (AMD EPYC).", "search for a reaction's path, with the learned potential OrbMol-v2, 2 runs (9 atoms): 180 to 295 s each on 16 vCPUs (AMD EPYC).", "ωB97X-D3(BJ) saddle search and vibrations, and single points in four functionals, in PySCF (9 atoms): 742 s on 8 vCPUs (AMD EPYC).", "ωB97X-D3(BJ) relaxation of a complex, its vibrations, and single points in four functionals, in PySCF (9 atoms): 318 s on 8 vCPUs (AMD EPYC).", "CCSD(T) in a triple-zeta basis, and MP2 in that and a quadruple-zeta one, in PySCF (9 atoms): 656 s on 16 vCPUs (AMD EPYC).", "CCSD(T) in a triple-zeta basis, and MP2 in that and a quadruple-zeta one, in PySCF, 2 runs (6 to 7 atoms): 286 to 349 s each on 8 vCPUs (AMD EPYC, Intel Xeon).", "CCSD(T) in a triple-zeta basis, and MP2 in that and a quadruple-zeta one, in PySCF, 2 runs (2 to 3 atoms): 4 to 5 s each on 4 vCPUs (AMD EPYC)."]}